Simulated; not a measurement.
{"subject": "How a conductor's surface scatters electrons", "conductor": "MoSi2 (C11b)", "axes_of_its_indices_A_and_degrees": [3.202, 3.202, 7.818, 90.0, 90.0, 90.0], "face": "MoSi2(110)", "its_state": "one adsorbed O in the cell", "cell's_area_A2": 141.6, "method": "Reflections of Bloch states by plane-wave PAW DFT, on structures relaxed in r²SCAN.", "no_result": {"r²SCAN": "The cell is too narrow for this Fermi surface, as uniform scattering among the states that it can join would lose only 0.42 of the drift.", "PBEsol": "The cell is too narrow for this Fermi surface, as uniform scattering among the states that it can join would lose only 0.47 of the drift.", "LAK": "The cell is too narrow for this Fermi surface, as uniform scattering among the states that it can join would lose only 0.39 of the drift."}, "our_tests": "Wider cells didn't settle this. In r²SCAN, in six cells of MoSi2(110) with 1.5 to 3.1 times the usual area, uniform scattering would still lose only 0.46 to 0.76 of the drift. One adsorbed O's cross-section scattered between 23 and 51 Å² in them, each with a mesh's error of 16 to 31%, against 9 Å² in the usual cell.", "run_times": ["r²SCAN relaxation of a face in the DFT code (120 atoms): 10 s on one H200.", "r²SCAN Fermi surface of the perfect crystal (3 atoms): 7 s on 16 vCPUs (AMD EPYC).", "PBEsol Fermi surface of the perfect crystal (3 atoms): 6 s on 16 vCPUs (AMD EPYC).", "relaxations with a learned potential, and not DFT (121 atoms): 4 s on one shared H100.", "r²SCAN relaxation of a face in the DFT code, 3 runs (121 atoms): 79 to 82 s each on 32 vCPUs (AMD EPYC).", "r²SCAN reflections at a slab's faces in the DFT code (265 atoms): 549 s on one H200.", "PBEsol reflections at a slab's faces in the DFT code (265 atoms): 564 s on one H200.", "LAK Fermi surface of the perfect crystal (3 atoms): 10 s on 16 vCPUs (AMD EPYC).", "LAK reflections at a slab's faces in the DFT code (265 atoms): 590 s on one H200."]}